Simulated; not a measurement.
{"series": "Paramagnetic pairs with a vacancy of Si in SiGe, ordered as zinc blende (the real alloy is random), at the charge +1", "what_changes": "its partner (a small v is a vacancy)", "about": "These values are gathered from the members' own records, and the series may have further members that aren't given here. A pair of members is compared in the methods that have both. The methods disagree on it if two put it in opposite orders, each by more than any stated margin, and it's otherwise too close to tell if one is within that margin. Signs are counted likewise. A percentage is null where the mean size is within the margin. Agreement between methods doesn't show that they're right.", "quantities": [{"quantity": "the principal hyperfine coupling of ⁷³Ge, for the shell and along the axis where it's largest in HSE06, in MHz", "methods_and_checks": ["These are calculated by DFT in VASP, in HSE06, a dielectric-dependent PBE0, r²SCAN and PBEsol, all at HSE06's static structure, with no spin–orbit coupling. Even in the hybrids, a small isotropic part can be off by tens of per cent or more for that reason, as each record's tests on radicals show. Each cell has one k-point. For the same spin density a coupling goes as 1/S. Against measured couplings, HSE06's median error in size was 7% for nuclei other than transition-metal guests' own, which passed our check, and 39% for those, which missed it: d³ and d⁵ ions were too small, and the d⁷ and d⁸ ions of Co, Ni and Cu too large."], "members": [{"member": "C_Si, S = 1/2", "note": "its one k-point may be rough. In PBEsol this coupling differs between the one k-point and a mesh by 24% of the larger.", "HSE06": -184.0, "DD-PBE0": -151.0, "r²SCAN": -170.0}, {"member": "Sn_Ge, S = 1/2", "note": "its one k-point may be rough. In PBEsol this coupling differs between the one k-point and a mesh by 24% of the larger."}, {"member": "v_Ge, S = 1/2", "note": "In PBEsol this coupling differs between the one k-point and a mesh by 32% of the larger."}]}, {"quantity": "the principal hyperfine coupling of ²⁹Si, for the shell and along the axis where it's largest in HSE06, in MHz", "methods_and_checks": ["These are calculated by DFT in VASP, in HSE06, a dielectric-dependent PBE0, r²SCAN and PBEsol, all at HSE06's static structure, with no spin–orbit coupling. Even in the hybrids, a small isotropic part can be off by tens of per cent or more for that reason, as each record's tests on radicals show. Each cell has one k-point. For the same spin density a coupling goes as 1/S. Against measured couplings, HSE06's median error in size was 7% for nuclei other than transition-metal guests' own, which passed our check, and 39% for those, which missed it: d³ and d⁵ ions were too small, and the d⁷ and d⁸ ions of Co, Ni and Cu too large."], "members": [{"member": "C_Si, S = 1/2", "note": "its one k-point may be rough", "HSE06": -22.0, "DD-PBE0": -20.3, "r²SCAN": -24.2, "PBEsol": -18.0}, {"member": "Sn_Ge, S = 1/2", "note": "its one k-point may be rough"}, {"member": "v_Ge, S = 1/2"}]}]}